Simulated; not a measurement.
{"material": "P2₁ HfZrO₄(001) [ferroelectric hafnia (100)] on Pbcn BiVO₄(010)", "family": "junctions of semiconductors and insulators", "design": {"substrate": "BiVO4 Pbcn", "film": "HfZrO4 P2_1", "fit": 1}, "method": "One abrupt interface between two stoichiometric slabs in vacuum, at 0 K, with the film strained to the substrate. Indices are on the axes of each space group's standard setting. Each crystal was relaxed beforehand in r²SCAN+rVV10 in VASP. The learned potential PET-MAD ranked its faces and endings, and with D3 chose the arrangement, and but for magnetic metals and some other magnets set the film's thinning and inner displacements and each slab's far face, which DFT holds as they are. r²SCAN+rVV10 in our DFT code (PAW, 480 eV, dipole correction) relaxed up to 6 Å on each side of the interface, and the same atoms of each slab alone, for up to three pairs of endings. The values are those of the pair with the highest work of separation less the cost of its two cuts, which is the potential's less what the bare slabs gain in DFT. Band edges are those of the unstrained bulk crystals in HSE06, plus any spin–orbit shift from r²SCAN in VASP, lined up by the atoms' potentials in each slab's middle, and followed to the interface along any field there.", "check_against_measurements": {"summary": "The valence offsets were compared with published measurements on 103 pairs, whatever face was measured, and the conduction offsets on 40, many of them derived from measured gaps. They were 0.91 and 0.93 eV off (root mean square). Half of the valence offsets were within 0.38 eV, but 19 missed by over 1 eV, and the worst by 3.9 eV. Sorted afterwards, those with a face that is said to be made neutral by a partly filled plane, or with a warning of a field, did no better than predicting no change, and those with a gap of over 6 eV were about 1.2 eV off. The work and the dipole are unchecked. About a fifth of the library was added after this comparison: most of its magnets, ordered alloys and semimetals, every crystal of over 24 atoms, and those with Pr, Nd or a noble gas.", "properties": {"valence offset": {"bar": "missed, with a mean error in a change of 0.92 eV, against a bar of 0.35 and 1.76 for predicting no change", "least_change_taken_as_resolved": "0.95 eV"}, "conduction offset": {"bar": "missed, with a mean error in a change of 0.70 eV, against a bar of 0.35 and 1.42 for predicting no change", "least_change_taken_as_resolved": "0.95 eV"}}}, "warnings": ["Under this face, HfZrO₄'s ordered cell has planes with unlike shares of Hf and Zr, where a random alloy's are alike. So its bare levels and the values belong to this ordering and ending, and needn't be the alloy's.", "HfZrO₄ is a small ordered cell, which stands for a crystal whose mixed atoms are usually disordered. Its gap and band edges may differ from a random one's by a few tenths of an eV.", "Nothing tests how far the two crystals would react in time, or whether this interface could be grown. Other faces, endings or oxygen contents can give very different values."], "caution": "Some of these results are doubtful; see the notes after them.", "substrate": {"formula": "BiVO4", "space_group": "Pbcn", "lattice_lengths_A": [5.014, 11.925, 5.257], "face": "(010)", "cells_in_the_ending": 1, "outer_planes_before_relaxing": "O₂, BiV at 1.0 Å, O₂ at 1.9 Å, O₂ at 2.7 Å", "on_the_relaxed_bare_face": "each element's outermost atom lies at a depth of 0.0 Å for O, 0.9 Å for V and 1.0 Å for Bi", "hse06_gap_eV": 3.55, "r2scan_rvv10_gap_without_spin_orbit_coupling_eV": 2.7, "spin_orbit_coupling_included": true, "bare_ionisation_energy_eV": 8.15, "bare_electron_affinity_eV": 4.6}, "film": {"formula": "HfZrO4", "space_group": "P2_1", "lattice_lengths_A": [5.039, 5.06, 5.247], "face": "(001)", "cells_in_the_ending": 1, "outer_planes_before_relaxing": "O, O at 0.5 Å, Hf at 1.0 Å, Hf at 1.4 Å (the cut goes through a plane of O₂, and leaves it partly filled, with O)", "on_the_relaxed_bare_face": "each element's outermost atom lies at a depth of 0.0 Å for O, 0.9 Å for Hf and 3.5 Å for Zr", "note": "The lattice lengths are the unstrained crystal's, and the bare levels the strained film's.", "hse06_gap_eV": 5.72, "r2scan_rvv10_gap_without_spin_orbit_coupling_eV": 4.6, "spin_orbit_coupling_included": true, "bare_ionisation_energy_eV": 8.78, "bare_electron_affinity_eV": 3.06}, "fit": "1 cell of HfZrO₄(001) on 1 of BiVO₄(010), with [100] along [100], in 26.4 Å² and 96 atoms; the film is strained by +3.9% and −0.5% in the plane and −0.7% along its normal", "values": {"valence_offset_eV": -0.21, "conduction_offset_eV": 1.96, "work_of_separation_J_per_m2": 1.96, "shortest_distance_across_A": 2.29, "interface_dipole_eV": 0.43, "alignment": "straddling (type I), with the lower conduction edge in BiVO₄ and the higher valence edge in BiVO₄"}, "standard_errors": {"work_of_separation_J_per_m2": 0.03, "valence_offset_eV": 0.01, "conduction_offset_eV": 0.01, "interface_dipole_eV": 0.1}, "definitions": {"valence_offset_eV": "The film's valence edge less the substrate's.", "conduction_offset_eV": "The film's conduction edge less the substrate's.", "work_of_separation_J_per_m2": "The energy to part the interface into two relaxed slabs, with the film still strained.", "shortest_distance_across_A": "The shortest distance between an atom of the substrate and one of the film.", "interface_dipole_eV": "How far joining raises the film's levels against the substrate's, from where a common vacuum level puts them.", "standard_errors": "Rough allowances for tied endings, a field in a slab, charge in r²SCAN's bands or a semimetal's gap on the k-mesh. They aren't statistical, and leave out the method's own error."}, "search": ["the learned potential PET-MAD, with D3's dispersion, relaxed 32 placings of 2 pairs of endings, and has a work of separation of 1.94 J/m² for this one", "BiVO₄ ends, before relaxing and in one cell of its face, in O₂, BiV at 1.0 Å, O₂ at 1.9 Å, O₂ at 2.7 Å", "HfZrO₄ ends, before relaxing and in one cell of its face, in O, O at 0.5 Å, Hf at 1.0 Å, Hf at 1.4 Å (the cut goes through a plane of O₂, and leaves it partly filled, with O)", "HfZrO₄'s indices are on its ordered cell's axes, and its (001) is the (100) face of its parent ferroelectric hafnia", "HfZrO₄ is chiral, and the search may have laid it in either hand"], "other_endings": ["in the same DFT with HfZrO₄ ending in O, O at 0.5 Å, Zr at 1.1 Å, Zr at 1.4 Å (the cut goes through a plane of O₂, and leaves it partly filled, with O), which ranks 0.07 J/m² behind: valence offset −0.22 eV, conduction offset +1.95 eV, dipole +0.23 eV and work of separation 1.90 J/m², with a bare ionisation energy of 8.60 eV for HfZrO₄ and O–Bi nearest across (its joined cell's furthest atom, of O, moved 0.41 Å)", "another pair of endings ties with the first, in this ranking or in the potential's alone, so its values could have come first"], "bonding": "shortest distance across 2.29 Å (O–Bi, the film's atom first); contacts within 1.17 times their covalent radii and 0.7 Å of both atoms' shortest: O–Bi 7.6 per nm² at 2.29–2.39 Å, Hf–O 11.4 per nm² at 2.31–2.41 Å", "structure": {"cell_A": [[5.014, 0.0, 0.0], [0.0, 5.257, 0.0], [0.0, 0.0, 57.6]], "symbols": "O O Bi V O O O O V Bi O O O O Bi V O O O O V Bi O O O O Bi V O O O O V Bi O O O O Bi V O O O O V Bi O O O O Zr Zr O O O O Hf Hf O O O O Zr Zr O O O O Hf Hf O O O O Zr Zr O O O O Hf Hf O O O O Zr Zr O O O O Hf Hf O O", "substrate_atoms": 48, "positions_from_the_learned_potential_A": [[3.27, 0.2, 6.99], [1.74, 2.43, 6.99], [0.0, 3.94, 7.96], [2.51, 1.31, 7.94], [3.79, 2.21, 8.86], [1.23, 0.42, 8.86], [1.2, 3.08, 9.71], [3.82, 4.8, 9.7], [2.51, 3.94, 10.54], [5.01, 1.32, 10.65], [1.79, 5.05, 11.58], [3.22, 2.84, 11.58], [0.74, 2.41, 12.93], [4.28, 0.21, 12.93], [2.51, 3.94, 13.83], [0.0, 1.31, 13.98], [1.28, 0.44, 14.84], [3.74, 2.19, 14.84], [3.74, 4.82, 15.65], [1.28, 3.07, 15.65], [0.0, 3.94, 16.5], [2.51, 1.31, 16.65], [4.28, 2.84, 17.55], [0.74, 5.04, 17.55], [3.24, 0.21, 18.9], [1.77, 2.41, 18.9], [0.0, 3.94, 19.79], [2.51, 1.31, 19.94], [3.79, 2.19, 20.8], [1.23, 0.44, 20.8], [1.23, 3.07, 21.61], [3.79, 4.82, 21.61], [2.51, 3.94, 22.46], [0.0, 1.31, 22.62], [1.77, 5.04, 23.51], [3.24, 2.84, 23.51], [0.74, 2.4, 24.81], [4.26, 0.17, 24.85], [2.57, 4.02, 25.7], [5.01, 1.33, 25.87], [1.28, 0.46, 26.71], [3.68, 2.17, 26.62], [3.84, 4.78, 27.64], [0.96, 3.03, 27.65], [5.0, 3.98, 28.64], [2.51, 1.36, 28.62], [4.07, 2.95, 29.74], [1.2, 4.95, 29.46], [3.72, 2.86, 50.61], [1.27, 0.08, 50.44], [2.56, 1.53, 49.68], [4.99, 4.09, 49.52], [1.04, 2.49, 48.83], [3.71, 0.23, 48.61], [3.65, 2.82, 48.03], [1.06, 5.05, 47.72], [4.94, 1.48, 47.13], [2.55, 4.07, 46.79], [1.53, 2.31, 46.22], [3.92, 0.16, 45.85], [3.91, 2.78, 45.49], [1.59, 4.85, 45.04], [2.57, 1.47, 44.5], [4.91, 4.1, 44.17], [0.88, 2.22, 43.63], [3.55, 0.15, 43.12], [3.54, 2.78, 42.93], [0.91, 4.86, 42.43], [4.9, 1.46, 41.9], [2.58, 4.09, 41.56], [1.56, 2.24, 41.03], [3.94, 0.15, 40.54], [3.93, 2.78, 40.34], [1.59, 4.85, 39.83], [2.57, 1.47, 39.29], [4.91, 4.1, 38.96], [0.88, 2.22, 38.42], [3.56, 0.15, 37.91], [3.55, 2.78, 37.72], [0.91, 4.86, 37.22], [4.9, 1.46, 36.69], [2.58, 4.09, 36.35], [1.56, 2.24, 35.82], [3.94, 0.14, 35.35], [3.92, 2.77, 35.09], [1.57, 4.88, 34.63], [2.57, 1.46, 34.07], [4.93, 4.1, 33.75], [0.95, 2.29, 33.16], [3.61, 0.15, 32.78], [3.61, 2.79, 32.4], [0.97, 4.97, 32.04], [4.95, 1.46, 31.42], [2.55, 4.1, 31.15], [1.52, 2.38, 30.52], [3.68, 0.3, 30.25]], "relaxed_positions_A": [[3.27, 0.2, 6.99], [1.74, 2.43, 6.99], [0.0, 3.94, 7.96], [2.51, 1.31, 7.94], [3.79, 2.21, 8.86], [1.23, 0.42, 8.86], [1.2, 3.08, 9.71], [3.82, 4.8, 9.7], [2.51, 3.94, 10.54], [5.01, 1.32, 10.65], [1.79, 5.05, 11.58], [3.22, 2.84, 11.58], [0.74, 2.41, 12.93], [4.28, 0.21, 12.93], [2.51, 3.94, 13.83], [0.0, 1.31, 13.98], [1.28, 0.44, 14.84], [3.74, 2.19, 14.84], [3.74, 4.82, 15.65], [1.28, 3.07, 15.65], [0.0, 3.94, 16.5], [2.51, 1.31, 16.65], [4.28, 2.84, 17.55], [0.74, 5.04, 17.55], [3.24, 0.21, 18.9], [1.77, 2.41, 18.9], [0.0, 3.94, 19.79], [2.51, 1.31, 19.94], [3.79, 2.19, 20.8], [1.23, 0.44, 20.8], [1.23, 3.07, 21.61], [3.79, 4.82, 21.61], [2.51, 3.94, 22.46], [0.0, 1.31, 22.62], [1.77, 5.04, 23.51], [3.24, 2.84, 23.51], [0.74, 2.39, 24.81], [4.27, 0.15, 24.85], [2.58, 4.02, 25.69], [5.01, 1.32, 25.87], [1.27, 0.46, 26.72], [3.66, 2.16, 26.6], [3.83, 4.76, 27.65], [0.93, 3.03, 27.66], [5.0, 3.99, 28.66], [2.51, 1.36, 28.61], [4.07, 2.96, 29.77], [1.22, 4.94, 29.47], [3.72, 2.87, 50.62], [1.27, 0.09, 50.44], [2.56, 1.54, 49.69], [4.99, 4.1, 49.53], [1.04, 2.49, 48.84], [3.71, 0.23, 48.61], [3.65, 2.83, 48.04], [1.06, 5.06, 47.72], [4.94, 1.48, 47.14], [2.56, 4.07, 46.8], [1.53, 2.32, 46.23], [3.92, 0.17, 45.86], [3.91, 2.78, 45.5], [1.59, 4.86, 45.05], [2.57, 1.48, 44.51], [4.91, 4.11, 44.18], [0.88, 2.23, 43.64], [3.56, 0.16, 43.13], [3.55, 2.78, 42.93], [0.91, 4.87, 42.44], [4.9, 1.46, 41.91], [2.58, 4.09, 41.57], [1.56, 2.25, 41.04], [3.94, 0.16, 40.54], [3.93, 2.79, 40.35], [1.59, 4.86, 39.84], [2.57, 1.48, 39.3], [4.92, 4.11, 38.97], [0.88, 2.23, 38.43], [3.56, 0.16, 37.92], [3.55, 2.78, 37.72], [0.91, 4.87, 37.23], [4.9, 1.46, 36.7], [2.58, 4.09, 36.36], [1.56, 2.25, 35.83], [3.94, 0.15, 35.36], [3.92, 2.78, 35.1], [1.58, 4.87, 34.64], [2.57, 1.46, 34.07], [4.93, 4.11, 33.77], [0.94, 2.29, 33.18], [3.61, 0.16, 32.78], [3.6, 2.8, 32.41], [0.97, 4.98, 32.05], [4.95, 1.47, 31.44], [2.56, 4.11, 31.16], [1.52, 2.38, 30.54], [3.71, 0.29, 30.25]], "largest_force_eV_per_A": 0.066}, "notes_on_the_results": {"known_limit": "Pbcn BiVO₄'s gap here, which adds spin–orbit shifts from r²SCAN in VASP to HSE06's edges at a set of k-points, is probably wider than HSE06's own. ", "warnings": ["HfZrO₄'s bare levels, and so the dipole, are those of its partly filled plane, and may be far from a real surface's. So may the line-up, where the crystals hardly bond."]}, "run_times": ["structure search with the learned potential PET-MAD and D3 (96 atoms): 236 s on 16 vCPUs (AMD EPYC).", "r²SCAN+rVV10 potentials and edges of a bulk crystal in our DFT code, 2 runs (12 to 24 atoms): 9 s each on 16 vCPUs (AMD EPYC).", "HSE06 band edges of a bulk crystal in our DFT code (24 atoms): 12 s on 60 vCPUs (AMD EPYC).", "HSE06 band edges of a bulk crystal in our DFT code (12 atoms): 15 s on 16 vCPUs (Intel Xeon).", "r²SCAN+rVV10 relaxation of a slab in our DFT code, 5 runs (48 to 96 atoms): 38 to 392 s each on 16 vCPUs (AMD EPYC, Intel Xeon).", "r²SCAN+rVV10 single point of a slab in our DFT code, 5 runs (48 to 96 atoms): 15 to 239 s each on 16 vCPUs (AMD EPYC, Intel Xeon)."]}